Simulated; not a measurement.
{"formula": "Fr2ZnGe", "space_group": "Cmcm", "property": "Bader charges", "method": {"name": "r²SCAN, with Bader's analysis of the density", "program": "our DFT code", "known_error": "In our tests on over 100 crystals, our DFT code's and VASP's mean charges of an element differed by 0.01 e in the median, and by about 0.3 e at most, in perchlorates, where our DFT code's match a calculation with all the electrons."}, "notes": ["A Bader charge is not an oxidation state: in a salt it's usually smaller, and in an alloy it also counts how the atoms share the space.", "Our own script averages the atoms' charges, and gives any maximum of the density on a bond between two like atoms of a non-metal or metalloid to those atoms.", "The values leave out spin–orbit coupling.", "The remaining notes are on the crystal's structure and ground state.", "Nearly all the compounds of Fr from which the hull is built are copies of like elements' compounds, so a missing competing phase is likelier than usual."], "caution": "The crystal's structure or ground state is in some doubt; see the notes after the results.", "structure": {"cell": {"a": 11.947, "b": 7.991, "c": 6.844}, "sites": [["Fr", "8g", 0.1666, 0.3455, 0.25], ["Zn", "4a", 0, 0, 0], ["Ge", "4c", 0, 0.7888, 0.25]], "relaxed_in": "r²SCAN", "starting_structure": "a guess, made by putting other elements into another crystal's structure, with its cell estimated from like compounds, by learned potentials and a fit to DFT's volumes"}, "values": {"mean_charges_e": {"Fr": 0.65, "Zn": -0.17, "Ge": -1.13}, "mean_basin_volumes_Å3": {"Fr": 45.7, "Zn": 28.5, "Ge": 43.5}}, "ground_state": {"method": "r²SCAN", "program": "our DFT code", "energy_above_hull_meV_per_atom": 0, "magnetic_order": "none"}, "notes_on_the_results": {"notes": ["The remaining notes are on the crystal's structure and ground state.", "In r²SCAN, a gap as narrow as this crystal's is often half the real one, or less."]}, "run_times": {"this_property": ["Our DFT code, r²SCAN single point with Bader charges (8 atoms, 128 k-points): 40 s on 4 vCPUs (Intel Xeon)."]}}